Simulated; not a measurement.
{"formula": "Sr6SbP3", "space_group": "P2_1/m", "property": "infrared spectrum", "method": {"name": "r²SCAN+rVV10, from the harmonic vibrations at Γ and the Born charges, with the response to a field in r²SCAN", "program": "dft", "known_error": "In our tests of r²SCAN on 200 measured infrared and Raman lines of 41 crystals, half of the frequencies were within 1.6% and nine in ten within 7%, soft ones worst, but no intensity was compared with a measurement."}, "notes": ["By symmetry, the optical modes are 20Ag + 10Bg, seen in Raman spectra alone; and 9Au + 18Bu, seen in infrared spectra alone.", "Only a few kinds of bond are examined in naming a mode's motion, so it may also stretch others.", "The lines are at their harmonic, transverse frequencies. Stability away from Γ wasn't calculated. Intensities are areas, averaged over directions and for a mole of the formula as it's written. A relative one has the largest as 100, and is null where symmetry forbids the line. Brackets give the direction of the field that is absorbed. Only the main shares of the kinetic energy are given.", "The values leave out spin–orbit coupling.", "The remaining notes are on the crystal's structure and ground state.", "Without spin–orbit coupling, a narrow gap in r²SCAN+rVV10 of a compound of Sb, Te, Hg or Tl can be too wide as well as too narrow."], "caution": "Some of these results are doubtful; see the notes after them.", "values": {"infrared_active_lines": 27, "strongest_line_cm-1": 205, "its_intensity_km_per_mol": 657, "total_intensity_km_per_mol": 3847, "highest_polar_longitudinal_frequency_cm-1": 277, "lines": [{"frequency_cm-1": 46, "symmetry": "Au (∥ b)", "relative_intensity": 0, "raman_active": false, "kinetic_energy": "Sr 84%, P 15%"}, {"frequency_cm-1": 53, "symmetry": "Ag", "relative_intensity": null, "raman_active": true, "kinetic_energy": "Sr 87%"}, {"frequency_cm-1": 53, "symmetry": "Bu (⊥ b)", "relative_intensity": 2, "raman_active": false, "kinetic_energy": "Sr 74%"}, {"frequency_cm-1": 60, "symmetry": "Ag", "relative_intensity": null, "raman_active": true, "kinetic_energy": "Sr 57%, Sb 35%"}, {"frequency_cm-1": 62, "symmetry": "Bu (⊥ b)", "relative_intensity": 2, "raman_active": false, "kinetic_energy": "Sr 78%"}, {"frequency_cm-1": 63, "symmetry": "Bg", "relative_intensity": null, "raman_active": true, "kinetic_energy": "Sr 52%, Sb 42%"}, {"frequency_cm-1": 63, "symmetry": "Au (∥ b)", "relative_intensity": 0, "raman_active": false, "kinetic_energy": "Sr 78%, P 16%"}, {"frequency_cm-1": 66, "symmetry": "Bg", "relative_intensity": null, "raman_active": true, "kinetic_energy": "Sr 80%"}, {"frequency_cm-1": 68, "symmetry": "Bu (⊥ b)", "relative_intensity": 1, "raman_active": false, "kinetic_energy": "Sr 85%"}, {"frequency_cm-1": 72, "symmetry": "Au (∥ b)", "relative_intensity": 0, "raman_active": false, "kinetic_energy": "Sr 64%, Sb 29%"}, {"frequency_cm-1": 73, "symmetry": "Ag", "relative_intensity": null, "raman_active": true, "kinetic_energy": "Sr 74%, Sb 18%"}, {"frequency_cm-1": 74, "symmetry": "Bg", "relative_intensity": null, "raman_active": true, "kinetic_energy": "Sr 70%, Sb 16%"}, {"frequency_cm-1": 76, "symmetry": "Ag", "relative_intensity": null, "raman_active": true, "kinetic_energy": "Sr 75%, Sb 20%"}, {"frequency_cm-1": 91, "symmetry": "Bu (⊥ b)", "relative_intensity": 0, "raman_active": false, "kinetic_energy": "Sr 87%"}, {"frequency_cm-1": 94, "symmetry": "Bg", "relative_intensity": null, "raman_active": true, "kinetic_energy": "Sr 82%, P 17%"}, {"frequency_cm-1": 95, "symmetry": "Au (∥ b)", "relative_intensity": 0, "raman_active": false, "kinetic_energy": "Sr 83%, Sb 15%"}, {"frequency_cm-1": 96, "symmetry": "Ag", "relative_intensity": null, "raman_active": true, "kinetic_energy": "Sr 81%, Sb 16%"}, {"frequency_cm-1": 96, "symmetry": "Bu (⊥ b)", "relative_intensity": 4, "raman_active": false, "kinetic_energy": "Sr 80%"}, {"frequency_cm-1": 98, "symmetry": "Bg", "relative_intensity": null, "raman_active": true, "kinetic_energy": "Sr 97%"}, {"frequency_cm-1": 100, "symmetry": "Ag", "relative_intensity": null, "raman_active": true, "kinetic_energy": "Sr 52%, Sb 38%"}, {"frequency_cm-1": 100, "symmetry": "Bu (⊥ b)", "relative_intensity": 10, "raman_active": false, "kinetic_energy": "Sr 59%, Sb 37%"}, {"frequency_cm-1": 101, "symmetry": "Au (∥ b)", "relative_intensity": 0, "raman_active": false, "kinetic_energy": "Sr 95%"}, {"frequency_cm-1": 101, "symmetry": "Bg", "relative_intensity": null, "raman_active": true, "kinetic_energy": "Sr 94%"}, {"frequency_cm-1": 104, "symmetry": "Ag", "relative_intensity": null, "raman_active": true, "kinetic_energy": "Sr 77%, Sb 20%"}, {"frequency_cm-1": 105, "symmetry": "Bu (⊥ b)", "relative_intensity": 9, "raman_active": false, "kinetic_energy": "Sr 60%, Sb 38%"}, {"frequency_cm-1": 109, "symmetry": "Au (∥ b)", "relative_intensity": 32, "raman_active": false, "kinetic_energy": "Sr 69%, Sb 29%"}, {"frequency_cm-1": 110, "symmetry": "Ag", "relative_intensity": null, "raman_active": true, "kinetic_energy": "Sr 88%"}, {"frequency_cm-1": 112, "symmetry": "Bg", "relative_intensity": null, "raman_active": true, "kinetic_energy": "Sr 69%, Sb 31%"}, {"frequency_cm-1": 114, "symmetry": "Bu (⊥ b)", "relative_intensity": 10, "raman_active": false, "kinetic_energy": "Sr 75%, Sb 19%"}, {"frequency_cm-1": 118, "symmetry": "Ag", "relative_intensity": null, "raman_active": true, "kinetic_energy": "Sr 84%"}, {"frequency_cm-1": 122, "symmetry": "Bu (⊥ b)", "relative_intensity": 14, "raman_active": false, "kinetic_energy": "Sr 85%"}, {"frequency_cm-1": 123, "symmetry": "Ag", "relative_intensity": null, "raman_active": true, "kinetic_energy": "Sr 89%"}, {"frequency_cm-1": 127, "symmetry": "Ag", "relative_intensity": null, "raman_active": true, "kinetic_energy": "Sr 89%"}, {"frequency_cm-1": 132, "symmetry": "Bu (⊥ b)", "relative_intensity": 14, "raman_active": false, "kinetic_energy": "Sr 91%"}, {"frequency_cm-1": 133, "symmetry": "Ag", "relative_intensity": null, "raman_active": true, "kinetic_energy": "Sr 85%"}, {"frequency_cm-1": 140, "symmetry": "Bu (⊥ b)", "relative_intensity": 21, "raman_active": false, "kinetic_energy": "Sr 84%"}, {"frequency_cm-1": 144, "symmetry": "Ag", "relative_intensity": null, "raman_active": true, "kinetic_energy": "Sr 83%, P 16%"}, {"frequency_cm-1": 151, "symmetry": "Ag", "relative_intensity": null, "raman_active": true, "kinetic_energy": "Sr 87%"}, {"frequency_cm-1": 155, "symmetry": "Bu (⊥ b)", "relative_intensity": 1, "raman_active": false, "kinetic_energy": "Sr 94%"}, {"frequency_cm-1": 182, "symmetry": "Ag", "relative_intensity": null, "raman_active": true, "kinetic_energy": "P 75%, Sr 25%", "motion": "stretches Sr–P"}, {"frequency_cm-1": 197, "symmetry": "Bg", "relative_intensity": null, "raman_active": true, "kinetic_energy": "P 80%, Sr 20%", "motion": "stretches Sr–P"}, {"frequency_cm-1": 198, "symmetry": "Bu (⊥ b)", "relative_intensity": 12, "raman_active": false, "kinetic_energy": "P 76%, Sr 24%", "motion": "stretches Sr–P"}, {"frequency_cm-1": 198, "symmetry": "Au (∥ b)", "relative_intensity": 49, "raman_active": false, "kinetic_energy": "P 81%, Sr 19%", "motion": "stretches Sr–P"}, {"frequency_cm-1": 205, "symmetry": "Bu (⊥ b)", "relative_intensity": 100, "raman_active": false, "kinetic_energy": "P 74%, Sr 25%", "motion": "stretches Sr–P"}, {"frequency_cm-1": 207, "symmetry": "Bg", "relative_intensity": null, "raman_active": true, "kinetic_energy": "P 83%, Sr 17%", "motion": "stretches Sr–P"}, {"frequency_cm-1": 208, "symmetry": "Au (∥ b)", "relative_intensity": 54, "raman_active": false, "kinetic_energy": "P 82%, Sr 18%", "motion": "stretches Sr–P"}, {"frequency_cm-1": 211, "symmetry": "Ag", "relative_intensity": null, "raman_active": true, "kinetic_energy": "P 79%, Sr 20%", "motion": "stretches Sr–P"}, {"frequency_cm-1": 215, "symmetry": "Bu (⊥ b)", "relative_intensity": 89, "raman_active": false, "kinetic_energy": "P 80%, Sr 19%", "motion": "stretches Sr–P"}, {"frequency_cm-1": 221, "symmetry": "Ag", "relative_intensity": null, "raman_active": true, "kinetic_energy": "P 85%", "motion": "stretches Sr–P"}, {"frequency_cm-1": 229, "symmetry": "Au (∥ b)", "relative_intensity": 67, "raman_active": false, "kinetic_energy": "P 81%, Sr 19%", "motion": "stretches Sr–P"}, {"frequency_cm-1": 231, "symmetry": "Bg", "relative_intensity": null, "raman_active": true, "kinetic_energy": "P 81%, Sr 19%", "motion": "stretches Sr–P"}, {"frequency_cm-1": 234, "symmetry": "Ag", "relative_intensity": null, "raman_active": true, "kinetic_energy": "P 90%", "motion": "stretches Sr–P"}, {"frequency_cm-1": 235, "symmetry": "Bu (⊥ b)", "relative_intensity": 56, "raman_active": false, "kinetic_energy": "P 83%, Sr 17%", "motion": "stretches Sr–P"}, {"frequency_cm-1": 252, "symmetry": "Bu (⊥ b)", "relative_intensity": 34, "raman_active": false, "kinetic_energy": "P 87%", "motion": "stretches Sr–P"}, {"frequency_cm-1": 257, "symmetry": "Bu (⊥ b)", "relative_intensity": 4, "raman_active": false, "kinetic_energy": "P 92%", "motion": "stretches Sr–P"}, {"frequency_cm-1": 260, "symmetry": "Ag", "relative_intensity": null, "raman_active": true, "kinetic_energy": "P 86%", "motion": "stretches Sr–P"}, {"frequency_cm-1": 273, "symmetry": "Ag", "relative_intensity": null, "raman_active": true, "kinetic_energy": "P 90%", "motion": "stretches Sr–P"}]}, "structure": {"cell": {"a": 12.219, "b": 4.603, "c": 12.625, "beta": 106.86}, "sites": [["Sr", "2e", 0.0344, 0.25, 0.399], ["Sr", "2e", 0.099, 0.25, 0.941], ["Sr", "2e", 0.3787, 0.25, 0.5472], ["Sr", "2e", 0.5776, 0.25, 0.9104], ["Sr", "2e", 0.7015, 0.25, 0.2364], ["Sr", "2e", 0.7786, 0.25, 0.7253], ["Sb", "2e", 0.4396, 0.25, 0.3001], ["P", "2e", 0.0498, 0.25, 0.1693], ["P", "2e", 0.335, 0.25, 0.9165], ["P", "2e", 0.817, 0.25, 0.4886]], "relaxed_in": "r²SCAN+rVV10", "starting_structure": "a guess, made by putting other elements into another crystal's structure, and relaxing or resizing it with learned potentials"}, "ground_state": {"method": "r²SCAN+rVV10", "program": "dft", "energy_above_hull_meV_per_atom": 2, "magnetic_order": "none"}, "notes_on_the_results": {"notes": ["The second strongest line, at 215 cm⁻¹, is 89% as strong as the strongest, so a small error could make them change places.", "The Born charges, as means over directions and each element's atoms, are 2.07 for Sr, −3.10 for Sb and −3.10 for P. A line's dipole needn't follow from the mean Born charges, since their principal values run from 1.60 to 2.50 for Sr."]}, "run_times": {"this_property": ["r²SCAN+rVV10 finite-difference Γ-point phonons with their ground state (20 atoms, 40 k-points): 8.1 min on 16 vCPUs (Intel Xeon).", "r²SCAN DFPT permittivity and Born charges with their ground state (20 atoms, 40 k-points, 180-point k-mesh for the density and further k-points of its own for the field's response): 5.5 min on 16 vCPUs (Intel Xeon).", "Together these used 3.6 vCPU-hours."]}}